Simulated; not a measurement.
{"formula": "La10GaSi5", "space_group": "C2", "property": "altermagnetism and spin splitting", "method": {"name": "r²SCAN", "program": "dft", "known_error": "Its classing of a given order agreed with a second analysis for all 137 antiferromagnets in our tests, so it is as sure as the calculated order and structure."}, "notes": ["These values belong to the calculated collinear order, which may well not be the real one, and another order would have others."], "caution": "The crystal's structure or ground state is in some doubt; see the notes after the results.", "structure": {"cell": {"a": 11.329, "b": 11.339, "c": 9.115, "beta": 128.36}, "sites": [["La", "4c", 0.0334, 0, 0.7096], ["La", "4c", 0.1396, 0.3167, 0.2921], ["La", "4c", 0.1539, 0.6662, 0.2939], ["La", "4c", 0.1763, 0.4865, 0.7098], ["La", "4c", 0.2219, 0.7417, 0.9373], ["Ga", "2a", 0, 0.8753, 0], ["Si", "2a", 0, 0.108, 0], ["Si", "2b", 0, 0.243, 0.5], ["Si", "2b", 0, 0.7428, 0.5], ["Si", "4c", 0.1129, 0.4924, 0.9996]], "relaxed_in": "r²SCAN", "starting_structure": "a guess, made by putting other elements into another crystal's structure, and relaxing or resizing it with learned potentials"}, "values": {"is_altermagnet": false, "largest_spin_moment_within_a_sphere_μB": 0.09}, "ground_state": {"method": "r²SCAN", "program": "dft", "energy_above_hull_meV_per_atom": 0, "magnetic_order": "antiferromagnetic"}, "notes_on_the_results": {"notes": ["In the calculated order, spins are opposed in half of the La2–La3 pairs at 3.42 Å and in none of the La3–La5 pairs at 3.49 Å. An element's sites are numbered as they come in the structure. The real crystal's pattern can be another.", "It isn't an altermagnet, since a translation takes one spin's atoms to the other's, which makes the two spins' bands the same at every k-point. None of the orders that were searched is one.", "The remaining notes are on the crystal's structure and ground state.", "The crystal's relaxation began in space group Fmm2 with 16 atoms in the primitive cell, and didn't keep that symmetry.", "DFT often gives a metal weak moments that the real one lacks, so this one's may not be real.", "Against the structure on which the magnetic orders were first compared, the lowest one's relaxation strains the crystal by up to 2.3% and shifts atoms by up to 0.44 Å."]}}